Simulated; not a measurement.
{"material": "Pm-3n W(100) on P4₂/mnm MgF₂(110)", "family": "metals on semiconductors and insulators", "design": {"substrate": "MgF2", "film": "W Pm-3n", "fit": 1}, "method": "One abrupt interface between two stoichiometric slabs in vacuum, at 0 K, with the film strained to the substrate. Indices are on the axes of each space group's standard setting. Each crystal was relaxed beforehand in r²SCAN+rVV10 in VASP. The learned potential PET-MAD ranked its faces and endings, and with D3 chose the arrangement, and but for magnetic metals and some other magnets set the film's thinning and inner displacements and each slab's far face, which DFT holds as they are. r²SCAN+rVV10 in our DFT code (PAW, 480 eV, dipole correction) relaxed up to 6 Å on each side of the interface, and the same atoms of each slab alone, for up to three pairs of endings. The values are those of the pair with the highest work of separation less the cost of its two cuts, which is the potential's less what the bare slabs gain in DFT. Band edges are those of the unstrained bulk crystals in HSE06, plus any spin–orbit shift from r²SCAN in VASP, lined up by the atoms' potentials in each slab's middle, and followed to the interface along any field there.", "check_against_measurements": {"summary": "The barriers were compared with published measurements on 249 pairs, whatever face was measured and with a pair's two barriers related by its measured gap, and were 0.45 eV off for electrons and 0.53 for holes (root mean square), with the largest misses on wide gaps. Their differences between two substrates under one metal beat predicting none, though for electrons only narrowly without the gaps of over 5 eV, but those between two metals on one substrate didn't: they were 0.44 eV off against 0.38, though 70% of those measured at 0.2 eV or more had the right sign. The works were compared with those of 62 pairs, mostly from liquid drops on ceramics or glass and then raised by 28% (the median by which the solid metals' calculated surface energies exceed their liquids' measured surface tensions), and were 0.76 J/m² too high on average, most of all on nitrides, SiC and diamond, and their differences were worse than predicting none (1.04 against 0.54 J/m²). The dipole is unchecked. Where two metals' barriers were calculated to differ by 0.65 eV or more, the measured difference was typically a third of that, so a ranking of metals is the calculation's, and may not hold in real contacts. The 25 electron barriers that were calculated at 0.6 eV or less, with 1.5 eV or more for holes, were 0.5 eV too low on average. About a fifth of the library was added after this comparison: most of its magnets, ordered alloys and semimetals, every crystal of over 24 atoms, and those with Pr, Nd or a noble gas. Eleven electron barriers with those metals, seven of them Cr's, were then 0.77 eV off, or 0.43 without Cr on BN, which was 2.2 eV too low. Three more were stopped unfinished.", "properties": {"electron barrier": {"bar": "missed, with an error in a change of substrate of 0.63 eV, against a bar of 0.40 and 1.31 for predicting no change", "least_change_taken_as_resolved": "0.65 eV"}, "hole barrier": {"bar": "missed, with an error in a change of substrate of 0.80 eV, against a bar of 0.40 and 1.71 for predicting no change", "least_change_taken_as_resolved": "0.8 eV"}}, "failed": {"a barrier's change between two metals on one substrate": "an error of 0.44 eV, against a bar of 0.40 and 0.38 for predicting no change", "work of separation": "an error in a change of 1.04 J/m², against a bar of 0.45 and 0.54 for predicting no change"}}, "known_limit": "Against measurements of liquid metals on crystals with a gap, this method's works of separation did worse than predicting no change. They are those of ideal, clean faces, and can be many times the measured ones, above all on diamond, SiC and nitrides.", "warnings": ["Nothing tests how far the two crystals would react in time, or whether this interface could be grown. Other faces, endings or oxygen contents can give very different values."], "substrate": {"formula": "MgF2", "space_group": "P4_2/mnm", "lattice_lengths_A": [4.586, 4.586, 3.027], "face": "(110)", "cells_in_the_ending": 1, "outer_planes_before_relaxing": "F, Mg₂F₂ at 1.3 Å, F at 2.6 Å", "on_the_relaxed_bare_face": "each element's outermost atom lies at a depth of 0.0 Å for F and 1.1 Å for Mg", "hse06_gap_eV": 9.63, "r2scan_rvv10_gap_without_spin_orbit_coupling_eV": 8.14, "spin_orbit_coupling_included": false, "bare_ionisation_energy_eV": 11.37, "bare_electron_affinity_eV": 1.74}, "film": {"formula": "W", "space_group": "Pm-3n", "lattice_lengths_A": [5.037, 5.037, 5.037], "face": "(100)", "cells_in_the_ending": 1, "outer_planes_before_relaxing": "W, W₃ at 1.3 Å, W at 2.5 Å", "note": "The lattice lengths are the unstrained crystal's, and the bare levels the strained film's.", "bare_work_function_eV": 4.43}, "fit": "4 cells of W(100) on 5 of MgF₂(110), with [011] along [1-11], in 98.2 Å² and 260 atoms; the film is strained by +1.8% and −5.0% in the plane and +1.2% along its normal", "values": {"electron_barrier_eV": 2.48, "hole_barrier_eV": 7.16, "work_of_separation_J_per_m2": 0.71, "shortest_distance_across_A": 2.21, "interface_dipole_eV": 0.21}, "standard_errors": {}, "definitions": {"electron_barrier_eV": "The substrate's conduction edge less the Fermi level.", "hole_barrier_eV": "The Fermi level less the substrate's valence edge.", "work_of_separation_J_per_m2": "The energy to part the interface into two relaxed slabs, with the film still strained.", "shortest_distance_across_A": "The shortest distance between an atom of the substrate and one of the film.", "interface_dipole_eV": "How far joining raises the film's levels against the substrate's, from where a common vacuum level puts them."}, "search": ["the learned potential PET-MAD, with D3's dispersion, relaxed 32 placings of 2 pairs of endings, and has a work of separation of 0.61 J/m² for this one", "MgF₂ ends, before relaxing and in one cell of its face, in F, Mg₂F₂ at 1.3 Å, F at 2.6 Å", "W ends, before relaxing and in one cell of its face, in W, W₃ at 1.3 Å, W at 2.5 Å"], "other_endings": ["in the same DFT with W ending in W₃, W at 1.3 Å, W₃ at 2.5 Å, which ranks 0.03 J/m² behind: electron barrier 2.93 eV, hole barrier 6.70 eV, dipole +0.54 eV and work of separation 0.78 J/m², with a bare work function of 5.21 eV for W and W–F nearest across (its joined cell's furthest atom, of W, moved 0.29 Å)"], "bonding": "shortest distance across 2.21 Å (W–F, the film's atom first); contacts within 1.17 times their covalent radii and 0.7 Å of both atoms' shortest: W–F 4.1 per nm² at 2.21–2.28 Å, W–Mg 2.0 per nm² at 3.42–3.46 Å", "structure": {"cell_A": [[3.027, 6.486, 0.0], [-12.107, 6.486, 0.0], [0.0, 0.0, 46.08]], "symbols": "F Mg Mg F F F F Mg Mg F F F F Mg Mg F F F F Mg Mg F F F F Mg Mg F F F F Mg Mg F F F F Mg Mg F F F F Mg Mg F F F F Mg Mg F F F F Mg Mg F F F F Mg Mg F F F F Mg Mg F F F F Mg Mg F F F F Mg Mg F F F F Mg Mg F F F F Mg Mg F F F F Mg Mg F F F F Mg Mg F F F F Mg Mg F F F F Mg Mg F F F F Mg Mg F F F F Mg Mg F F F F Mg Mg F F F F Mg Mg F F F F Mg Mg F F F F Mg Mg F F F F Mg Mg F F F F Mg Mg F F F F Mg Mg F F F F Mg Mg F F F W W W W W W W W W W W W W W W W W W W W W W W W W W W W W W W W W W W W W W W W W W W W W W W W W W W W W W W W W W W W W W W W W W W W W W W W W W W W W W W W", "substrate_atoms": 180, "positions_from_the_learned_potential_A": [[-9.08, 6.49, 7.11], [-9.08, 9.73, 8.51], [-7.57, 6.49, 8.26], [-7.56, 8.5, 8.31], [-7.56, 10.96, 8.3], [-9.08, 6.48, 9.66], [-9.08, 9.73, 10.42], [-9.08, 6.49, 11.64], [-7.57, 9.73, 11.72], [-7.57, 11.69, 11.68], [-7.57, 7.77, 11.67], [-9.08, 9.73, 12.97], [-9.08, 6.49, 13.65], [-9.08, 9.73, 14.93], [-7.57, 6.49, 14.93], [-7.57, 8.45, 14.93], [-7.57, 11.01, 14.93], [-9.08, 6.49, 16.21], [-9.08, 9.73, 16.9], [-9.08, 6.49, 18.17], [-7.57, 9.73, 18.17], [-7.57, 11.69, 18.17], [-7.57, 7.77, 18.17], [-9.08, 9.73, 19.45], [-9.08, 6.49, 20.14], [-9.1, 9.73, 21.38], [-7.56, 6.49, 21.4], [-7.57, 8.46, 21.47], [-7.57, 11.0, 21.47], [-9.08, 6.48, 22.73], [-9.16, 9.73, 23.36], [-9.08, 6.48, 24.68], [-7.57, 9.73, 24.44], [-7.55, 11.7, 24.68], [-7.59, 7.76, 24.66], [-8.89, 9.67, 25.87], [-6.06, 6.49, 7.11], [-6.05, 9.73, 8.51], [-4.54, 6.49, 8.26], [-4.54, 8.5, 8.31], [-7.56, 4.47, 8.3], [-6.06, 6.48, 9.66], [-6.05, 9.73, 10.42], [-6.05, 6.49, 11.64], [-4.54, 9.73, 11.72], [-7.57, 5.2, 11.68], [-4.54, 7.77, 11.67], [-6.05, 9.73, 12.97], [-6.05, 6.49, 13.65], [-6.05, 9.73, 14.93], [-4.54, 6.49, 14.93], [-4.54, 8.45, 14.93], [-7.57, 4.52, 14.93], [-6.05, 6.49, 16.21], [-6.05, 9.73, 16.9], [-6.05, 6.49, 18.17], [-4.54, 9.73, 18.17], [-7.57, 5.21, 18.17], [-4.54, 7.77, 18.17], [-6.05, 9.73, 19.45], [-6.05, 6.49, 20.14], [-6.04, 9.73, 21.37], [-4.54, 6.48, 21.4], [-4.53, 8.44, 21.44], [-7.55, 4.53, 21.43], [-6.05, 6.5, 22.74], [-5.98, 9.73, 23.34], [-6.06, 6.54, 24.7], [-4.55, 9.75, 24.7], [-7.58, 5.25, 24.8], [-4.52, 7.78, 24.81], [-6.19, 9.73, 25.83], [-3.03, 6.49, 7.11], [-6.05, 3.24, 8.51], [-1.52, 6.49, 8.26], [-1.51, 8.5, 8.31], [-4.54, 4.47, 8.3], [-3.03, 6.48, 9.66], [-6.05, 3.25, 10.42], [-3.03, 6.49, 11.64], [-4.54, 3.24, 11.72], [-4.54, 5.2, 11.68], [-1.51, 7.77, 11.67], [-3.03, 9.73, 12.97], [-3.03, 6.49, 13.65], [-3.03, 9.73, 14.93], [-1.51, 6.49, 14.93], [-1.51, 8.45, 14.93], [-4.54, 4.52, 14.93], [-3.03, 6.49, 16.21], [-3.03, 9.73, 16.9], [-3.03, 6.49, 18.17], [-4.54, 3.24, 18.17], [-4.54, 5.21, 18.17], [-1.51, 7.77, 18.17], [-3.03, 9.73, 19.45], [-3.03, 6.49, 20.14], [-3.02, 9.72, 21.41], [-1.51, 6.48, 21.39], [-1.51, 8.44, 21.46], [-4.54, 4.52, 21.45], [-3.02, 6.48, 22.72], [-3.03, 9.73, 23.41], [-3.04, 6.49, 24.65], [-4.5, 3.26, 24.66], [-4.55, 5.27, 24.74], [-1.54, 7.75, 24.76], [-6.04, 3.46, 25.91], [-0.0, 0.01, 7.11], [0.0, 3.24, 8.51], [-10.6, 6.49, 8.26], [-10.59, 8.5, 8.31], [1.52, 4.47, 8.3], [3.02, 6.48, 9.66], [-0.0, 3.25, 10.42], [-12.11, 6.49, 11.64], [1.51, 3.24, 11.72], [1.51, 5.2, 11.68], [-10.59, 7.77, 11.67], [-0.0, 3.24, 12.97], [0.0, 0.0, 13.65], [-0.0, 3.24, 14.93], [-10.59, 6.49, 14.93], [-10.59, 8.45, 14.93], [1.51, 4.52, 14.93], [0.0, 0.0, 16.21], [-0.0, 3.24, 16.9], [0.0, 0.0, 18.17], [1.51, 3.24, 18.17], [1.51, 5.21, 18.17], [-10.59, 7.77, 18.17], [-0.0, 3.24, 19.45], [0.0, 0.0, 20.14], [-0.0, 3.24, 21.43], [-10.6, 6.48, 21.4], [-10.6, 8.44, 21.45], [1.5, 4.53, 21.44], [-9.09, 12.95, 22.73], [0.01, 3.26, 23.46], [-9.08, 12.92, 24.66], [-10.58, 9.71, 24.77], [1.5, 5.2, 24.83], [-10.58, 7.72, 24.81], [0.01, 3.0, 26.0], [-0.0, 6.49, 7.11], [-3.02, 3.24, 8.51], [1.51, 6.49, 8.26], [-1.51, 2.02, 8.31], [-1.51, 4.47, 8.3], [-0.0, 6.48, 9.66], [-3.03, 3.25, 10.42], [0.0, 6.49, 11.64], [-1.51, 3.24, 11.72], [-1.51, 5.2, 11.68], [-1.51, 1.29, 11.67], [-3.03, 3.24, 12.97], [-0.0, 6.49, 13.65], [-3.03, 3.24, 14.93], [1.51, 6.49, 14.93], [-1.51, 1.96, 14.93], [-1.51, 4.52, 14.93], [-0.0, 6.49, 16.21], [-3.03, 3.24, 16.9], [-0.0, 6.49, 18.17], [-1.51, 3.24, 18.17], [-1.51, 5.21, 18.17], [-1.51, 1.28, 18.17], [-3.03, 3.24, 19.45], [-0.0, 6.49, 20.14], [-3.02, 3.24, 21.4], [1.51, 6.49, 21.39], [-1.51, 1.95, 21.46], [-1.51, 4.53, 21.44], [-0.01, 6.47, 22.73], [-3.0, 3.26, 23.38], [0.01, 6.49, 24.66], [-1.53, 3.22, 24.76], [-1.5, 5.24, 24.85], [-1.5, 1.22, 24.73], [-3.05, 3.27, 25.88], [-2.1, 8.77, 38.97], [-4.0, 6.74, 38.82], [-4.75, 9.17, 38.82], [-1.35, 6.33, 37.91], [-3.63, 5.52, 36.44], [-3.24, 8.37, 36.45], [-4.01, 2.67, 36.45], [-1.36, 6.33, 35.24], [-2.11, 8.77, 33.94], [-4.01, 6.74, 33.94], [-4.76, 9.17, 33.94], [-1.36, 6.33, 32.7], [-3.63, 5.52, 31.42], [-3.25, 8.37, 31.41], [-4.01, 2.67, 31.41], [-1.36, 6.33, 30.15], [-2.11, 8.75, 28.8], [-4.01, 6.74, 28.92], [-4.76, 9.15, 29.01], [-1.32, 6.36, 27.75], [-8.16, 12.01, 38.97], [-10.05, 9.98, 38.82], [1.3, 5.93, 38.82], [-7.4, 9.57, 37.91], [-9.68, 8.77, 36.44], [-9.3, 11.61, 36.45], [-10.06, 5.92, 36.45], [-7.41, 9.58, 35.24], [-8.17, 12.01, 33.94], [-10.06, 9.98, 33.94], [1.29, 5.93, 33.94], [-7.41, 9.58, 32.68], [-9.67, 8.76, 31.42], [-9.3, 11.62, 31.39], [-10.06, 5.91, 31.36], [-7.41, 9.57, 30.11], [-8.16, 11.98, 28.7], [-10.06, 10.0, 29.03], [1.31, 5.94, 28.92], [-7.45, 9.55, 27.63], [-6.64, 7.15, 38.97], [-8.54, 5.11, 38.82], [-9.29, 7.55, 38.82], [-5.89, 4.71, 37.91], [-5.14, 10.39, 36.44], [-7.78, 6.75, 36.45], [-5.52, 7.54, 36.45], [-5.9, 4.71, 35.24], [-6.65, 7.14, 33.94], [-8.55, 5.12, 33.94], [-9.3, 7.55, 33.94], [-5.9, 4.71, 32.7], [-5.14, 10.39, 31.42], [-7.79, 6.75, 31.36], [-5.52, 7.53, 31.38], [-5.91, 4.72, 30.15], [-6.65, 7.15, 28.67], [-8.53, 5.12, 28.92], [-9.32, 7.54, 28.92], [-5.9, 4.69, 27.72], [-0.59, 3.91, 38.97], [-2.49, 1.87, 38.82], [-3.24, 4.31, 38.82], [0.16, 1.47, 37.91], [0.91, 7.14, 36.44], [-1.73, 3.5, 36.45], [0.53, 4.3, 36.45], [0.16, 1.47, 35.24], [-0.6, 3.9, 33.94], [-2.5, 1.87, 33.94], [-3.25, 4.31, 33.94], [0.16, 1.47, 32.7], [0.92, 7.14, 31.42], [-1.73, 3.51, 31.4], [0.53, 4.29, 31.4], [0.17, 1.46, 30.14], [-0.6, 3.93, 28.78], [-2.48, 1.88, 28.99], [-3.26, 4.3, 28.97], [0.17, 1.43, 27.72]], "relaxed_positions_A": [[-9.08, 6.49, 7.11], [-9.08, 9.73, 8.51], [-7.57, 6.49, 8.26], [-7.56, 8.5, 8.31], [-7.56, 10.96, 8.3], [-9.08, 6.48, 9.66], [-9.08, 9.73, 10.42], [-9.08, 6.49, 11.64], [-7.57, 9.73, 11.72], [-7.57, 11.69, 11.68], [-7.57, 7.77, 11.67], [-9.08, 9.73, 12.97], [-9.08, 6.49, 13.65], [-9.08, 9.73, 14.93], [-7.57, 6.49, 14.93], [-7.57, 8.45, 14.93], [-7.57, 11.01, 14.93], [-9.08, 6.49, 16.21], [-9.08, 9.73, 16.9], [-9.08, 6.49, 18.17], [-7.57, 9.73, 18.17], [-7.57, 11.69, 18.17], [-7.57, 7.77, 18.17], [-9.08, 9.73, 19.45], [-9.08, 6.49, 20.14], [-9.1, 9.73, 21.39], [-7.56, 6.49, 21.43], [-7.56, 8.46, 21.44], [-7.56, 11.0, 21.45], [-9.08, 6.47, 22.72], [-9.16, 9.73, 23.35], [-9.07, 6.47, 24.69], [-7.56, 9.72, 24.43], [-7.54, 11.69, 24.6], [-7.58, 7.75, 24.61], [-8.87, 9.7, 25.86], [-6.06, 6.49, 7.11], [-6.05, 9.73, 8.51], [-4.54, 6.49, 8.26], [-4.54, 8.5, 8.31], [-7.56, 4.47, 8.3], [-6.06, 6.48, 9.66], [-6.05, 9.73, 10.42], [-6.05, 6.49, 11.64], [-4.54, 9.73, 11.72], [-7.57, 5.2, 11.68], [-4.54, 7.77, 11.67], [-6.05, 9.73, 12.97], [-6.05, 6.49, 13.65], [-6.05, 9.73, 14.93], [-4.54, 6.49, 14.93], [-4.54, 8.45, 14.93], [-7.57, 4.52, 14.93], [-6.05, 6.49, 16.21], [-6.05, 9.73, 16.9], [-6.05, 6.49, 18.17], [-4.54, 9.73, 18.17], [-7.57, 5.21, 18.17], [-4.54, 7.77, 18.17], [-6.05, 9.73, 19.45], [-6.05, 6.49, 20.14], [-6.03, 9.72, 21.39], [-4.54, 6.48, 21.44], [-4.53, 8.44, 21.4], [-7.55, 4.53, 21.41], [-6.05, 6.49, 22.74], [-5.96, 9.72, 23.34], [-6.05, 6.52, 24.73], [-4.54, 9.73, 24.75], [-7.58, 5.23, 24.75], [-4.52, 7.77, 24.77], [-6.22, 9.71, 25.85], [-3.03, 6.49, 7.11], [-6.05, 3.24, 8.51], [-1.52, 6.49, 8.26], [-1.51, 8.5, 8.31], [-4.54, 4.47, 8.3], [-3.03, 6.48, 9.66], [-6.05, 3.25, 10.42], [-3.03, 6.49, 11.64], [-4.54, 3.24, 11.72], [-4.54, 5.2, 11.68], [-1.51, 7.77, 11.67], [-3.03, 9.73, 12.97], [-3.03, 6.49, 13.65], [-3.03, 9.73, 14.93], [-1.51, 6.49, 14.93], [-1.51, 8.45, 14.93], [-4.54, 4.52, 14.93], [-3.03, 6.49, 16.21], [-3.03, 9.73, 16.9], [-3.03, 6.49, 18.17], [-4.54, 3.24, 18.17], [-4.54, 5.21, 18.17], [-1.51, 7.77, 18.17], [-3.03, 9.73, 19.45], [-3.03, 6.49, 20.14], [-3.02, 9.72, 21.44], [-1.51, 6.48, 21.43], [-1.51, 8.44, 21.42], [-4.54, 4.52, 21.42], [-3.02, 6.48, 22.74], [-3.03, 9.71, 23.42], [-3.03, 6.46, 24.72], [-4.5, 3.24, 24.69], [-4.56, 5.24, 24.67], [-1.53, 7.74, 24.73], [-6.03, 3.46, 25.94], [-0.0, 0.01, 7.11], [0.0, 3.24, 8.51], [-10.6, 6.49, 8.26], [-10.59, 8.5, 8.31], [1.52, 4.47, 8.3], [3.02, 6.48, 9.66], [-0.0, 3.25, 10.42], [-12.11, 6.49, 11.64], [1.51, 3.24, 11.72], [1.51, 5.2, 11.68], [-10.59, 7.77, 11.67], [0.0, 3.24, 12.97], [0.0, 0.0, 13.65], [0.0, 3.24, 14.93], [-10.59, 6.49, 14.93], [-10.59, 8.45, 14.93], [1.51, 4.52, 14.93], [0.0, 0.0, 16.21], [0.0, 3.24, 16.9], [0.0, 0.0, 18.17], [1.51, 3.24, 18.17], [1.51, 5.21, 18.17], [-10.59, 7.77, 18.17], [0.0, 3.24, 19.45], [0.0, 0.0, 20.14], [-0.0, 3.24, 21.45], [-10.6, 6.48, 21.43], [-10.6, 8.44, 21.41], [1.51, 4.53, 21.41], [-9.08, 12.94, 22.73], [0.02, 3.26, 23.44], [-9.07, 12.91, 24.72], [-10.57, 9.7, 24.78], [1.51, 5.18, 24.77], [-10.57, 7.72, 24.75], [0.01, 2.97, 25.98], [-0.0, 6.49, 7.11], [-3.02, 3.24, 8.51], [1.51, 6.49, 8.26], [-1.51, 2.02, 8.31], [-1.51, 4.47, 8.3], [-0.0, 6.48, 9.66], [-3.03, 3.25, 10.42], [0.0, 6.49, 11.64], [-1.51, 3.24, 11.72], [-1.51, 5.2, 11.68], [-1.51, 1.29, 11.67], [-3.03, 3.24, 12.97], [0.0, 6.49, 13.65], [-3.03, 3.24, 14.93], [1.51, 6.49, 14.93], [-1.51, 1.96, 14.93], [-1.51, 4.52, 14.93], [0.0, 6.49, 16.21], [-3.03, 3.24, 16.9], [0.0, 6.49, 18.17], [-1.51, 3.24, 18.17], [-1.51, 5.21, 18.17], [-1.51, 1.28, 18.17], [-3.03, 3.24, 19.45], [0.0, 6.49, 20.14], [-3.02, 3.24, 21.41], [1.51, 6.48, 21.43], [-1.5, 1.96, 21.42], [-1.51, 4.52, 21.42], [-0.0, 6.47, 22.73], [-3.01, 3.24, 23.36], [0.03, 6.49, 24.69], [-1.52, 3.21, 24.73], [-1.47, 5.21, 24.77], [-1.48, 1.22, 24.66], [-3.03, 3.24, 25.86], [-2.17, 8.82, 38.97], [-4.07, 6.78, 38.82], [-4.81, 9.22, 38.82], [-1.42, 6.38, 37.91], [-3.69, 5.57, 36.44], [-3.31, 8.41, 36.45], [-4.07, 2.72, 36.46], [-1.42, 6.38, 35.24], [-2.18, 8.81, 33.94], [-4.07, 6.78, 33.94], [-4.82, 9.22, 33.94], [-1.42, 6.38, 32.72], [-3.69, 5.58, 31.42], [-3.31, 8.4, 31.37], [-4.08, 2.73, 31.4], [-1.42, 6.38, 30.16], [-2.19, 8.8, 28.81], [-4.08, 6.76, 28.83], [-4.85, 9.22, 28.98], [-1.43, 6.41, 27.78], [-8.22, 12.06, 38.97], [-10.12, 10.02, 38.82], [1.24, 5.97, 38.82], [-7.47, 9.62, 37.91], [-9.74, 8.81, 36.44], [-9.36, 11.66, 36.45], [-10.12, 5.96, 36.46], [-7.47, 9.62, 35.24], [-8.23, 12.05, 33.94], [-10.13, 10.03, 33.94], [1.23, 5.98, 33.94], [-7.48, 9.62, 32.7], [-9.75, 8.81, 31.45], [-9.36, 11.65, 31.37], [-10.13, 5.97, 31.34], [-7.48, 9.63, 30.13], [-8.23, 12.06, 28.72], [-10.11, 10.04, 28.98], [1.23, 6.01, 28.84], [-7.5, 9.63, 27.64], [-6.71, 7.2, 38.97], [-8.61, 5.16, 38.82], [-9.35, 7.59, 38.82], [-5.96, 4.75, 37.91], [-5.2, 10.43, 36.44], [-7.85, 6.79, 36.45], [-5.58, 7.58, 36.46], [-5.96, 4.76, 35.24], [-6.72, 7.19, 33.94], [-8.61, 5.16, 33.94], [-9.36, 7.6, 33.94], [-5.96, 4.76, 32.71], [-5.2, 10.44, 31.45], [-7.85, 6.79, 31.34], [-5.59, 7.6, 31.37], [-5.96, 4.77, 30.15], [-6.73, 7.2, 28.7], [-8.6, 5.15, 28.9], [-9.39, 7.62, 28.9], [-5.96, 4.78, 27.72], [-0.66, 3.95, 38.97], [-2.55, 1.92, 38.82], [-3.3, 4.35, 38.82], [0.1, 1.51, 37.91], [0.85, 7.19, 36.44], [-1.8, 3.55, 36.45], [0.47, 4.34, 36.46], [0.09, 1.51, 35.24], [-0.66, 3.95, 33.94], [-2.56, 1.92, 33.94], [-3.31, 4.36, 33.94], [0.09, 1.51, 32.72], [0.84, 7.19, 31.42], [-1.8, 3.54, 31.39], [0.47, 4.36, 31.38], [0.08, 1.52, 30.15], [-0.67, 3.97, 28.8], [-2.55, 1.92, 28.93], [-3.34, 4.35, 28.93], [0.07, 1.52, 27.73]], "largest_force_eV_per_A": 0.078}, "run_times": ["structure search with the learned potential PET-MAD and D3 (260 atoms): 524 s on 16 vCPUs (AMD EPYC).", "r²SCAN+rVV10 potentials and edges of a bulk crystal in our DFT code (6 atoms): 3 s on 16 vCPUs (AMD EPYC).", "HSE06 band edges of a bulk crystal in our DFT code (6 atoms): 5 s on 16 vCPUs (Intel Xeon).", "r²SCAN+rVV10 relaxation of a slab in our DFT code, 5 runs (80 to 260 atoms): 146 to 1,372 s each on 16 vCPUs (AMD EPYC, Intel Xeon).", "r²SCAN+rVV10 single point of a slab in our DFT code, 2 runs (260 atoms): 259 to 357 s each on 60 vCPUs (AMD EPYC).", "r²SCAN+rVV10 single point of a slab in our DFT code, 3 runs (80 to 180 atoms): 82 to 192 s each on 16 vCPUs (AMD EPYC)."]}